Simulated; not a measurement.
{"series": "Reactions of Ir(EtCp)(CO) in the gas: oxidative addition", "what_changes": "the other molecule", "about": "These values are gathered from the members' own records, and the series may have further members that aren't given here. A pair of members is compared in the methods that have both. The methods disagree on it if two put it in opposite orders, each by more than any stated margin, and it's otherwise too close to tell if one is within that margin. Signs are counted likewise. A percentage is null where the mean size is within the margin. Agreement between methods doesn't show that they're right.", "quantities": [{"quantity": "the reaction's enthalpy at 298 K, in kJ/mol", "methods_and_checks": ["Single points in def2-TZVPD in PySCF, on ωB97X-D3(BJ) structures (or in a few cases ωB97X-V's) that the learned potential OrbMol-v2 proposed, with harmonic thermal terms. Each is one reaction of free molecules in the gas, which was listed by rule, and the pair may react faster in another way. Against measurements on small molecules, ωB97M-V missed three of our five marks. Its reaction enthalpies are off by 7 kJ/mol on average (8%) in 27 cases with no transition metal, which passed, and by 20 (24%) in 14 with one, which missed. Its 16 rates of abstraction are off threefold on average, which passed. Its 12 other rates are off twentyfold, and their changes between like cases by 106%, which missed. The worst are its only two of transition metals: Ti(NMe2)4 with NH3 is ten million times too slow, for no known reason, and Fe(CO)4 with H2, which changes spin, 20,000 times too fast. Its 20 activation energies are off by 7 kJ/mol (42%), which missed. In that order CCSD(T), which lacks that Ti case, is off by 6%, 16%, elevenfold, eightfold and 21%. Four more cases have no calculated rate. Nearly all the rates are of silanes and germanes, and none is of Mo, W, Ru, Rh or Ir, nor of an exchange between centres, a silylation, an addition to an oxo or a transfer of O."], "members": [{"member": "Ir(EtCp)(CO) + CH3CH2I → Ir(C2H5)(EtCp)I(CO) (EtCp is ethylcyclopentadienyl, C7H9) (Ir(EtCp)(CO) as a triplet)", "note": "Its own record has doubts.", "ωB97M-V": -272.9, "PW6B95-D3(BJ)": -266.8, "PBE0-D3(BJ)": -269.6, "r²SCAN-D4": -260.6}, {"member": "Ir(EtCp)(CO) + CH3OH → IrH(CH3O)(EtCp)(CO) (EtCp is ethylcyclopentadienyl, C7H9) (Ir(EtCp)(CO) as a triplet)", "note": "Its own record has doubts.", "ωB97M-V": -146.6, "PW6B95-D3(BJ)": -140.7, "PBE0-D3(BJ)": -141.8, "r²SCAN-D4": -153.3}, {"member": "Ir(EtCp)(CO) + CH4 → IrH(EtCp)(CH3)(CO) (EtCp is ethylcyclopentadienyl, C7H9) (Ir(EtCp)(CO) as a triplet)", "note": "Its own record has doubts.", "ωB97M-V": -162.2, "PW6B95-D3(BJ)": -151.0, "PBE0-D3(BJ)": -159.2, "r²SCAN-D4": -154.1}, {"member": "Ir(EtCp)(CO) + H2 → IrH2(EtCp)(CO) (EtCp is ethylcyclopentadienyl, C7H9) (Ir(EtCp)(CO) as a triplet)", "note": "Its own record has doubts.", "ωB97M-V": -249.2, "PW6B95-D3(BJ)": -236.0, "PBE0-D3(BJ)": -246.5, "r²SCAN-D4": -238.2}, {"member": "Ir(EtCp)(CO) + H2O → IrH(EtCp)(OH)(CO) (EtCp is ethylcyclopentadienyl, C7H9) (Ir(EtCp)(CO) as a triplet)", "note": "Its own record has doubts.", "ωB97M-V": -138.3, "PW6B95-D3(BJ)": -131.2, "PBE0-D3(BJ)": -131.2, "r²SCAN-D4": -139.9}, {"member": "Ir(EtCp)(CO) + HCl → IrH(EtCp)Cl(CO) (EtCp is ethylcyclopentadienyl, C7H9) (Ir(EtCp)(CO) as a triplet)", "note": "Its own record has doubts.", "ωB97M-V": -247.5, "PW6B95-D3(BJ)": -240.6, "PBE0-D3(BJ)": -242.9, "r²SCAN-D4": -240.2}, {"member": "Ir(EtCp)(CO) + N2H4 → Ir(EtCp)(NH2)2(CO) (EtCp is ethylcyclopentadienyl, C7H9) (Ir(EtCp)(CO) as a triplet)", "note": "Its own record has doubts.", "ωB97M-V": -219.0, "PW6B95-D3(BJ)": -215.3, "PBE0-D3(BJ)": -216.4, "r²SCAN-D4": -233.7}, {"member": "Ir(EtCp)(CO) + NH3 → IrH(EtCp)(NH2)(CO) (EtCp is ethylcyclopentadienyl, C7H9) (Ir(EtCp)(CO) as a triplet)", "note": "Its own record has doubts.", "ωB97M-V": -141.6, "PW6B95-D3(BJ)": -133.9, "PBE0-D3(BJ)": -139.9, "r²SCAN-D4": -142.9}, {"member": "Ir(EtCp)(CO) + Si2H6 → Ir(EtCp)(SiH3)2(CO) (EtCp is ethylcyclopentadienyl, C7H9) (Ir(EtCp)(CO) as a triplet)", "note": "Its own record has doubts.", "ωB97M-V": -354.8, "PW6B95-D3(BJ)": -343.0, "PBE0-D3(BJ)": -347.0, "r²SCAN-D4": -335.6}, {"member": "Ir(EtCp)(CO) + SiH2Cl2 → Ir(SiH2Cl)(EtCp)Cl(CO) (EtCp is ethylcyclopentadienyl, C7H9) (Ir(EtCp)(CO) as a triplet)", "note": "Its own record has doubts.", "ωB97M-V": -227.5, "PW6B95-D3(BJ)": -223.7, "PBE0-D3(BJ)": -227.0, "r²SCAN-D4": -214.2}, {"member": "Ir(EtCp)(CO) + SiH2Cl2 → IrH(SiHCl2)(EtCp)(CO) (EtCp is ethylcyclopentadienyl, C7H9) (Ir(EtCp)(CO) as a triplet)", "note": "Its own record has doubts.", "ωB97M-V": -327.2, "PW6B95-D3(BJ)": -317.2, "PBE0-D3(BJ)": -327.7, "r²SCAN-D4": -316.3}, {"member": "Ir(EtCp)(CO) + SiH4 → IrH(EtCp)(SiH3)(CO) (EtCp is ethylcyclopentadienyl, C7H9) (Ir(EtCp)(CO) as a triplet)", "note": "Its own record has doubts.", "ωB97M-V": -295.7, "PW6B95-D3(BJ)": -286.8, "PBE0-D3(BJ)": -296.8, "r²SCAN-D4": -286.7}], "agreement": {"margin": 4.0, "all methods": {"on_each_member's_sign": {"agree": 12, "disagree": 0}, "on_each_pair's_order": {"agree": 61, "disagree": 1, "too_close_to_tell": 4}}, "PW6B95-D3(BJ) against ωB97M-V": {"on_each_member's_sign": {"agree": 12, "disagree": 0}, "on_each_pair's_order": {"agree": 64, "disagree": 0, "too_close_to_tell": 2}, "mean_difference": 8.02, "mean_absolute_difference_as_percent_of_the_mean_size": 3.5, "mean_absolute_difference_in_changes_between_members_as_percent_of_their_mean_size": 4.2}, "PBE0-D3(BJ) against ωB97M-V": {"on_each_member's_sign": {"agree": 12, "disagree": 0}, "on_each_pair's_order": {"agree": 63, "disagree": 0, "too_close_to_tell": 3}, "mean_difference": 3.04, "mean_absolute_difference_as_percent_of_the_mean_size": 1.4, "mean_absolute_difference_in_changes_between_members_as_percent_of_their_mean_size": 3.7}, "r²SCAN-D4 against ωB97M-V": {"on_each_member's_sign": {"agree": 12, "disagree": 0}, "on_each_pair's_order": {"agree": 62, "disagree": 1, "too_close_to_tell": 3}, "mean_difference": 5.57, "mean_absolute_difference_as_percent_of_the_mean_size": 4.1, "mean_absolute_difference_in_changes_between_members_as_percent_of_their_mean_size": 12.6}}}, {"quantity": "the enthalpy of the fastest path's highest saddle over the free reactants at 298 K, in kJ/mol", "methods_and_checks": ["Single points in def2-TZVPD in PySCF, on ωB97X-D3(BJ) structures (or in a few cases ωB97X-V's) that the learned potential OrbMol-v2 proposed, with harmonic thermal terms. Each is one reaction of free molecules in the gas, which was listed by rule, and the pair may react faster in another way. Against measurements on small molecules, ωB97M-V missed three of our five marks. Its reaction enthalpies are off by 7 kJ/mol on average (8%) in 27 cases with no transition metal, which passed, and by 20 (24%) in 14 with one, which missed. Its 16 rates of abstraction are off threefold on average, which passed. Its 12 other rates are off twentyfold, and their changes between like cases by 106%, which missed. The worst are its only two of transition metals: Ti(NMe2)4 with NH3 is ten million times too slow, for no known reason, and Fe(CO)4 with H2, which changes spin, 20,000 times too fast. Its 20 activation energies are off by 7 kJ/mol (42%), which missed. In that order CCSD(T), which lacks that Ti case, is off by 6%, 16%, elevenfold, eightfold and 21%. Four more cases have no calculated rate. Nearly all the rates are of silanes and germanes, and none is of Mo, W, Ru, Rh or Ir, nor of an exchange between centres, a silylation, an addition to an oxo or a transfer of O."], "members": [{"member": "Ir(EtCp)(CO) + H2O → IrH(EtCp)(OH)(CO) (EtCp is ethylcyclopentadienyl, C7H9) (Ir(EtCp)(CO) as a triplet)", "note": "Its own record has doubts.", "ωB97M-V": -29.3, "PW6B95-D3(BJ)": -28.7, "PBE0-D3(BJ)": -33.1, "r²SCAN-D4": -41.6}, {"member": "Ir(EtCp)(CO) + NH3 → IrH(EtCp)(NH2)(CO) (EtCp is ethylcyclopentadienyl, C7H9) (Ir(EtCp)(CO) as a triplet)", "note": "Its own record has doubts.", "ωB97M-V": -42.6, "PW6B95-D3(BJ)": -39.9, "PBE0-D3(BJ)": -48.3, "r²SCAN-D4": -48.0}], "agreement": {"margin": 4.0, "all methods": {"on_each_member's_sign": {"agree": 2, "disagree": 0}, "on_each_pair's_order": {"agree": 1, "disagree": 0}}, "PW6B95-D3(BJ) against ωB97M-V": {"on_each_member's_sign": {"agree": 2, "disagree": 0}, "on_each_pair's_order": {"agree": 1, "disagree": 0}, "mean_difference": 1.65, "mean_absolute_difference_as_percent_of_the_mean_size": 4.6, "mean_absolute_difference_in_changes_between_members_as_percent_of_their_mean_size": 15.8}, "PBE0-D3(BJ) against ωB97M-V": {"on_each_member's_sign": {"agree": 2, "disagree": 0}, "on_each_pair's_order": {"agree": 1, "disagree": 0}, "mean_difference": -4.75, "mean_absolute_difference_as_percent_of_the_mean_size": 13.2, "mean_absolute_difference_in_changes_between_members_as_percent_of_their_mean_size": 14.3}, "r²SCAN-D4 against ωB97M-V": {"on_each_member's_sign": {"agree": 2, "disagree": 0}, "on_each_pair's_order": {"agree": 1, "disagree": 0}, "mean_difference": -8.85, "mean_absolute_difference_as_percent_of_the_mean_size": 24.6, "mean_absolute_difference_in_changes_between_members_as_percent_of_their_mean_size": 51.9}}}]}